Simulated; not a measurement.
{"film": "amorphous In–Sn–Zn oxide (In:Sn:Zn = 4:1:1)", "defect": "an oxygen vacancy", "series": "Oxygen vacancies in amorphous In–Sn–Zn oxide (In:Sn:Zn = 4:1:1), from site to site", "method": "Plane-wave PAW DFT in our DFT code, at the one k-point (¼, ¼, ¼) and at the film's own fixed lattice. r²SCAN found the structures, with the middle of a smooth cutoff at 330 eV in the searches and then at 540 eV. HSE06, DD-PBE0 and HISS are single points at those structures, at 510 eV. DD-PBE0 has 1/ε∞ = 0.248 of exact exchange, by the film's calculated ε∞, and HISS is a double range-separated hybrid. An even number of electrons was relaxed without spin, and then tested for a lower magnetic state in r²SCAN, but in the hybrids only at saddles with a narrow gap. \"HSE06, relaxed\" is no single point, but has each structure converged again in HSE06. At each charge DFT relaxed starting structures about the site, and for a full shell that stayed there a learned potential proposed more. The lowest form at the site was taken, which needn't be the lowest in the cell. Where hops were searched, it then settled, step by step, into any lower minimum that it reaches with its electrons kept, either over less than 0.2 eV or, if that minimum is no hop away, by a way no higher than its lowest hop. Values are for the settled form unless they say otherwise. A vacancy lies at that O site of the perfect film which is left over when all O are matched to those by the least movement, so it can move while trapped electrons stay on some of the same metals. An ionised one often settles at another site, and its main level then includes that move. Annealing, which wasn't done, would let an ionised one find lower sites and the glass close up further about it, and so raise its levels. Where no other start held two electrons, some moved metals or an O by 1 to 3 Å to make room for them, and how fast such a form arises is unknown. A hop moves an O or H by over 1.5 Å to another site, or changes what an H is bonded to. It keeps any trapped electrons at every minimum and saddle on its way, and in r²SCAN has a barrier back of at least 0.15 eV. Its barrier is r²SCAN's highest saddle over the start, with no zero-point energy or correction for images. Where it has several, those within 0.1 eV of that one were tested too, and some lower ones, as where its prefactor is large. Its rate adds the waiting time over any of them that lengthens the wait by a quarter or more in some method. An untested one may still be the slowest. A rate is along that one way, and counts no time in any minimum but the start. A hop's end may fall further. A single hop may be undone, so these aren't the activation energies of diffusion. Climbing-image nudged elastic bands (NEBs) ran towards the likeliest neighbouring minima. A saddle was sought at each hump, and any that converged was relaxed down both sides, until saddles, or NEBs with no hump, joined the two ends, or a few rounds had run. The lowest hops found are given, with each sort of end in turn. Rates are from harmonic transition-state theory with quantum modes and no thermal expansion, times Skodje and Truhlar's tunnelling factor for a parabolic barrier. A prefactor is one saddle's rate divided by exp(−barrier/kT), so it includes the zero-point energy, which the barrier leaves out. Every method's rate has r²SCAN's prefactor, in which any other mode within 15 cm⁻¹ of zero counts as 15. The modes are the whole cell's, at the lower cutoff. Structures and charges are r²SCAN's. A metal counts as bonded to O and to H within 2.65 and 2.45 Å for In, 2.6 and 2.35 Å for Sn and 2.5 and 2.25 Å for Zn. A bond to O is broken or made if it passes that by 0.15 Å on both sides. Coordinates are in Å from the O, the vacant site, the H or the middle of two H.", "film's_making": "The film is modelled by 6 cubic and periodic cells of 150 atoms, with no surface and no hydrogen of their own. They're fully oxidised (In at +3, Sn at +4, Zn at +2), so no cation dopes them, and they have no carriers. A learned potential cooled each from a melt, at 30 K/ps from 1,900 to 700 K, at no pressure. Its cations began mixed at random, and cells so small can't show whether they would separate. r²SCAN relaxed the cells to zero pressure, though a cube keeps a shear stress, mostly of 1 to 2 GPa, and aged them: it put a vacancy (neutral, and +2) or a proton at each O, or a hydride beside each metal atom, relaxed, undid that and relaxed again, and kept forms that were over 0.04 eV lower with no O–O or metal–metal bond. A wider search can still find lower ones. A sputtered or ALD film isn't made so, and its structure may differ.", "known_errors": "A random sample of defects was repeated, across some tens of amorphous oxides of In or Sn with various other cations. At the same structures, 55 r²SCAN barriers differed in VASP by 0.04 eV (root mean square; 5% of their mean). Against the RPA at the same structures, 227 barriers differed by 14% of their mean in r²SCAN, 8% in HSE06, 7% in DD-PBE0 and 18% in HISS (root mean squares). On average r²SCAN's were 7% lower, and HISS's 7% higher. The following tests are of the same methods in amorphous In–Ga–Zn oxides, and not in this film. At 34 sites r²SCAN's search was repeated with twice the effort and another seed. Of their 50 lowest barriers, 37 stayed within 0.05 eV. The rest moved by a median of 24%, and three several-fold, mostly as the defect began in another form. At the full cutoff and with opposite finite differences, 12 hops' r²SCAN prefactors moved by 0.08 of a decade (root mean square; 20%), but the harmonic approximation itself wasn't tested. Converged again in cells eight times as large, in r²SCAN at the lower cutoff, 61 barriers moved by 0.10 eV (root mean square; 12% of their mean), and most where the defect rearranges the film widely. Nine more had saddles whose filled level lay over r²SCAN's conduction edge or within 0.3 eV of it, and at least four of those ionised. Even with their electrons kept at the defect, the nine fell by 25% on average (17% in HSE06 at those structures), and two by over 75%. ", "lab_check": "Nothing that this method gives for defects in this film has been checked against measurements. Against six measured amorphous oxides with Sn or Mg, HSE06's gaps were on average 31% too narrow, and HISS's and DD-PBE0's 12 and 15% off (root mean squares). What follows is of the same method in oxides of In, Ga and Zn alone. We found no measured barrier or rate that is known to be this defect's, so these values are unchecked. Models of films' anneals and transistors' drift that were built on like calculations have missed their tests against measurements.", "cell": {"atoms": "In40 Sn10 Zn10 O90", "side_Å": 12.41, "film's_density_g/cm³": 6.72}, "site": "cell 3, site 80 (In2SnZn), an O that was chosen at random, apart from its cell's others", "charges": [{"charge": "+2", "start": {"vacant_O_site_in_the_perfect_film,_which_isn't_the_chosen_one": {"its_metals_(and_how_many_O_each_has)": "Zn at 1.94 Å (4 O), Zn at 1.99 Å (5 O), In at 2.30 Å (6 O), In at 2.31 Å (7 O)", "Bader_charge_e": -1.3, "electron's_potential_energy_over_the_mean_at_O_eV": 0.64}}, "search": "19 relaxations at neighbouring places, 27 NEBs and 22 saddles", "hops": [{"hop": "the vacancy moves", "saddles_on_the_way": 1, "at_the_highest": "a rearrangement on the way", "film's_change": {"furthest_move": "O by 1.60 Å", "move_over_0.5_Å": "9 O", "bonds_broken": "4 In–O, 2 Sn–O and 2 Zn–O", "bonds_made": "6 In–O and 2 Zn–O"}, "saddle": {"its_unstable_mode_moves_most": "O", "moving_O's_metals": "Zn at 1.87 Å (4 O), Sn at 2.05 Å (6 O), In at 2.19 Å (6 O)", "atoms_within_3.5_Å_of_the_moving_O_xyz": "O 0.00 0.00 0.00; Zn 1.18 1.05 1.00; Sn 0.03 -1.77 -1.04; In -1.78 0.98 -0.81; O -1.48 -0.66 -2.18; O -2.73 -0.27 0.62; In -1.44 -0.56 2.50; O 1.73 -1.28 -2.06; O 1.22 -2.77 0.29; O 0.36 0.71 2.96; O 2.75 0.01 1.63; O -1.62 2.76 0.44; O -1.56 -2.89 -0.49; Zn 1.96 0.57 -2.64; O 1.10 2.97 1.33", "imaginary_wavenumber_cm⁻¹": 48}, "end": {"metals_about_the_emptied_site": "In2SnZn"}, "end_over_the_start_eV": {"r²SCAN": 0.03, "HSE06": -0.05, "DD-PBE0": -0.05, "HISS": -0.12, "HSE06, relaxed": -0.04}, "barrier_eV": {"r²SCAN": 0.21, "HSE06": 0.08, "DD-PBE0": 0.09, "HISS": -0.09, "HSE06, relaxed": 0.1}, "barrier's_range_across_methods": {"eV": 0.3, "percent_of_their_mean": 388}, "zero-point_change_eV": 0.06, "rates": {"100 °C": {"prefactor_THz": 0.059, "log10_of_the_rate_per_second": {"r²SCAN": 7.9, "HSE06": 9.7, "DD-PBE0": 9.6, "HSE06, relaxed": 9.5}, "range_in_decades": 1.8}, "250 °C": {"prefactor_THz": 0.076, "log10_of_the_rate_per_second": {"r²SCAN": 8.8, "HSE06, relaxed": 10.0}, "range_in_decades": 1.1}, "400 °C": {"prefactor_THz": 0.085, "log10_of_the_rate_per_second": {"r²SCAN": 9.3}}}, "notes": ["In HISS there is little or no barrier back, so the end wouldn't last.", "No rate is given where the highest saddle counted, with its zero-point energy, is under 2kT, or where it would pass kT/h, as the theory then fails."]}, {"hop": "the vacancy moves", "saddles_on_the_way": 3, "at_the_highest": "a rearrangement on the way", "film's_change": {"furthest_move": "O by 2.95 Å", "move_over_0.5_Å": "6 O, 3 In and 1 Zn", "bonds_broken": "7 In–O, 2 Sn–O and 2 Zn–O", "bonds_made": "10 In–O and 4 Zn–O"}, "saddle": {"its_unstable_mode_moves_most": "O", "moving_O's_metals": "Zn at 1.91 Å (5 O), Zn at 1.92 Å (4 O), In at 2.29 Å (6 O), Sn at 2.57 Å (6 O)", "atoms_within_3.5_Å_of_the_moving_O_xyz": "O 0.00 0.00 0.00; Zn 1.35 -0.33 -1.32; Zn 0.58 0.17 1.82; In -2.28 0.08 0.16; O -0.71 -1.36 2.05; Sn -0.53 -2.49 0.39; O -1.88 -1.68 -1.11; O 0.88 -2.53 -1.09; In -0.26 2.04 -2.09; O 0.02 0.15 -2.94; O -2.23 1.29 -1.66; O -2.18 1.75 1.49; O 0.53 2.00 2.50; O 3.09 0.53 -1.01; O 0.18 3.34 -0.58", "imaginary_wavenumber_cm⁻¹": 98}, "end": {"metals_about_the_emptied_site": "In3Sn"}, "end_over_the_start_eV": {"r²SCAN": 0.32, "HSE06": 0.41, "DD-PBE0": 0.42, "HISS": 0.55, "HSE06, relaxed": 0.42}, "barrier_eV": {"r²SCAN": 0.5, "HSE06": 0.52, "DD-PBE0": 0.52, "HISS": 0.59, "HSE06, relaxed": 0.51}, "barrier's_range_across_methods": {"eV": 0.09, "percent_of_their_mean": 18}, "zero-point_change_eV": -0.01, "rates": {"100 °C": {"prefactor_THz": 4.2, "log10_of_the_rate_per_second": {"r²SCAN": 5.9, "HSE06": 5.7, "DD-PBE0": 5.6, "HISS": 4.7, "HSE06, relaxed": 5.7}, "range_in_decades": 1.2}, "250 °C": {"prefactor_THz": 4.2, "log10_of_the_rate_per_second": {"r²SCAN": 7.8, "HSE06": 7.7, "DD-PBE0": 7.6, "HISS": 6.9, "HSE06, relaxed": 7.7}, "range_in_decades": 0.9}, "400 °C": {"prefactor_THz": 4.2, "log10_of_the_rate_per_second": {"r²SCAN": 8.9, "HSE06": 8.8, "DD-PBE0": 8.7, "HISS": 8.2, "HSE06, relaxed": 8.8}, "range_in_decades": 0.7}}, "notes": ["In HISS there is little or no barrier back, so the end wouldn't last."]}, {"hop": "the vacancy moves", "saddles_on_the_way": 1, "film's_change": {"furthest_move": "O by 2.38 Å", "move_over_0.5_Å": "4 O, 2 In and 1 Zn", "bonds_broken": "5 In–O, 1 Sn–O and 2 Zn–O", "bonds_made": "5 In–O and 3 Zn–O"}, "saddle": {"its_unstable_mode_moves_most": "O", "moving_O's_metals": "Zn at 1.83 Å (4 O), In at 2.03 Å (5 O), In at 2.61 Å (6 O)", "atoms_within_3.5_Å_of_the_moving_O_xyz": "O 0.00 0.00 0.00; Zn 1.69 -0.66 0.28; In -0.29 1.97 -0.42; O -2.29 1.17 -0.06; In -2.17 -0.45 -1.37; O -1.85 -1.83 0.43; In -2.10 -0.19 1.71; O 2.24 -1.32 -1.62; O -0.95 -1.74 -2.47; O 1.70 -2.40 1.20; O 1.78 2.03 -1.76; O -0.48 -1.37 2.96; O 3.31 0.35 0.35; O 0.31 3.24 1.04; Sn -0.20 -3.02 1.70; In 1.86 0.30 -2.93", "imaginary_wavenumber_cm⁻¹": 129}, "end": {"metals_about_the_emptied_site": "In3Zn"}, "end_over_the_start_eV": {"r²SCAN": -0.4, "HSE06": -0.25, "DD-PBE0": -0.25, "HISS": -0.11, "HSE06, relaxed": -0.29}, "barrier_eV": {"r²SCAN": 0.79, "HSE06": 0.85, "DD-PBE0": 0.85, "HISS": 0.96, "HSE06, relaxed": 0.84}, "barrier's_range_across_methods": {"eV": 0.16, "percent_of_their_mean": 19}, "zero-point_change_eV": -0.04, "rates": {"100 °C": {"prefactor_THz": 150.0, "log10_of_the_rate_per_second": {"r²SCAN": 3.5, "HSE06": 2.7, "DD-PBE0": 2.7, "HISS": 1.2, "HSE06, relaxed": 2.8}, "range_in_decades": 2.2}, "250 °C": {"prefactor_THz": 150.0, "log10_of_the_rate_per_second": {"r²SCAN": 6.5, "HSE06": 6.0, "DD-PBE0": 6.0, "HISS": 4.9, "HSE06, relaxed": 6.0}, "range_in_decades": 1.6}, "400 °C": {"prefactor_THz": 140.0, "log10_of_the_rate_per_second": {"r²SCAN": 8.2, "HSE06": 7.8, "DD-PBE0": 7.8, "HISS": 7.0, "HSE06, relaxed": 7.8}, "range_in_decades": 1.2}}}]}, {"charge": "0", "start": {"vacant_O_site_in_the_perfect_film": {"its_metals_(and_how_many_O_each_has)": "Zn at 2.02 Å (4 O), Sn at 2.08 Å (6 O), In at 2.14 Å (6 O), In at 2.55 Å (7 O)", "Bader_charge_e": -1.29, "electron's_potential_energy_over_the_mean_at_O_eV": 0.01}, "trapped_electrons": {"of_the_highest_filled_level": "Sn with 3 O has 22% (and gains 1.02 e)"}}, "search": "14 relaxations at neighbouring places, 11 NEBs and 13 saddles", "ionising": "It can give electrons to the conduction band. In r²SCAN the lowest such way found has its top 0.27 eV over the start. That is only an upper bound, and has no rate, since the band lies well over its true edge at this k-point. That way is lower than any hop that was found at this charge, so in r²SCAN it would probably ionise first.", "hops": [{"hop": "the vacancy moves", "saddles_on_the_way": 1, "film's_change": {"furthest_move": "O by 3.33 Å", "move_over_0.5_Å": "2 O, 1 Sn, 1 Zn and 1 In", "bonds_broken": "2 In–O and 1 Zn–O", "bonds_made": "1 In–O, 3 Sn–O and 1 Zn–O"}, "saddle": {"its_unstable_mode_moves_most": "O", "moving_O's_metals": "Sn at 2.06 Å (4 O), In at 2.07 Å (5 O)", "atoms_within_3.5_Å_of_the_moving_O_xyz": "O 0.00 0.00 0.00; Sn 0.98 0.13 -1.81; In -0.60 1.85 0.70; O -0.72 -0.74 -2.41; In -1.96 -1.17 1.44; O -0.20 0.83 2.57; O -1.69 1.94 -1.25; O 2.40 -1.11 -1.10; In -2.57 -0.12 -1.47; In 1.42 -0.71 2.51; O 2.77 0.36 1.41; O 0.92 -2.62 1.77; In 1.87 -2.92 -0.19", "imaginary_wavenumber_cm⁻¹": 222}, "end": {"trapped_electrons": {"of_the_highest_filled_level": "In with 3 O has 22% (and gains 0.74 e), In with 5 O has 12% (and gains 0.38 e)", "closest_of_those_metals": "In–In at 2.86 Å, against 3.47 in the perfect film"}, "metals_about_the_emptied_site": "In3"}, "end_over_the_start_eV": {"r²SCAN": -0.45, "HSE06": -0.21, "DD-PBE0": -0.22, "HISS": 0.04, "HSE06, relaxed": -0.21}, "barrier_eV": {"r²SCAN": 2.08, "HSE06": 2.34, "DD-PBE0": 2.38, "HISS": 2.85, "HSE06, relaxed": 2.3}, "barrier's_range_across_methods": {"eV": 0.77, "percent_of_their_mean": 32}, "zero-point_change_eV": -0.07, "rates": {"100 °C": {"prefactor_THz": 620.0, "log10_of_the_rate_per_second": {"HSE06": -16.8, "DD-PBE0": -17.3, "HISS": -23.7, "HSE06, relaxed": -16.3}, "range_in_decades": 7.3}, "250 °C": {"prefactor_THz": 490.0, "log10_of_the_rate_per_second": {"HSE06": -7.8, "DD-PBE0": -8.2, "HISS": -12.7, "HSE06, relaxed": -7.5}, "range_in_decades": 5.2}, "400 °C": {"prefactor_THz": 440.0, "log10_of_the_rate_per_second": {"HSE06": -2.8, "DD-PBE0": -3.2, "HISS": -6.7, "HSE06, relaxed": -2.6}, "range_in_decades": 4.1}}, "notes": ["At the saddle, in r²SCAN, the highest filled level lies over the conduction edge or within 0.3 eV of it, so in a larger cell the band may take its electrons."]}], "notes": ["The search went on past any minimum in which its electrons stayed on the same two metals, or in the same lone pair of a Sn, Sb or Ge, and counted that as its own site."]}], "note_on_the_runs": "A run of rough relaxations has up to four, with the time of all and the steps of the longest.", "run_times": ["rough r²SCAN relaxations of a search, in our DFT code, 11 runs (149 atoms): 122 to 1,077 s each on 4 vCPUs (AMD EPYC, Intel Xeon).", "rough r²SCAN bands, with their saddles and descents, in our DFT code, 38 runs (149 atoms): 177 to 7,275 s each on 4 vCPUs (AMD EPYC, Intel Xeon).", "r²SCAN saddle search and single point, in our DFT code, 5 runs (149 atoms): 157 to 421 s each on 8 vCPUs (AMD EPYC).", "single points in HSE06, DD-PBE0, HISS, with the search for lower states, in our DFT code, 7 runs (149 atoms): 35 to 223 s each on one H100.", "HSE06 saddle search and single point, in our DFT code, 4 runs (149 atoms): 31 to 40 s each on one H100.", "r²SCAN relaxation and single point, in our DFT code, 4 runs (149 atoms): 131 to 321 s each on 8 vCPUs (AMD EPYC).", "HSE06 relaxation and single point, in our DFT code, 2 runs (149 atoms): 23 to 30 s each on one H100.", "the whole cell's rough r²SCAN force constants, by finite differences, in our DFT code, 6 runs (149 atoms): 134 to 172 s each on one H100.", "single points in HSE06, DD-PBE0, HISS, with the search for lower states, in our DFT code (149 atoms): 851 s on 16 vCPUs (Intel Xeon).", "HSE06 relaxation and single point, in our DFT code, 2 runs (149 atoms): 501 to 512 s each on 16 vCPUs (AMD EPYC, Intel Xeon)."]}